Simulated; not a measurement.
{"capacitor": "A film of polar (Pca2₁) Hf₀.₅Zr₀.₅O₂ (111), 6 cation planes thick, at the polar bulk's lattice, between Ir(111) electrodes, polarised upwards, with one O vacancy just above cation plane 4 (by its place in the cubic fluorite), on a site that is fourfold in the bulk", "model": "It's a periodic stack at 0 K, which starts as one domain with abrupt, coherent interfaces, though the search may move their outermost anions. One slab of the electrode joins the film's top to the next image's bottom, which shorts the capacitor. The cell's area is 45.3 Å², each plane has 4 of the film's cations, and the electrodes are strained onto it. The alloy is one ordered arrangement, with the same composition in every layer, so its gap can differ from a random alloy's. Unless a change is named, the film starts stoichiometric, with each face ending in a whole plane of O, one for each outermost cation. Its polar axis is at about 55° to its normal. Polarisation is counted from the cubic fluorite's, with every O kept between its two planes of cations.", "method": "Plane-wave PAW DFT in VASP 6.6.1 at 520 eV, with 4 irreducible k-points, Gaussian smearing of 0.15 eV and no spin. For each face the learned potential PET-MAD proposed structures, from a basin-hopping search of the registry and the outermost atoms' places, at one orientation of the electrode. Where it found several low ones, they were ranked by three DFT steps each, in a film of 4 cation planes whose middle was held as in the bulk. The whole stack's atoms and its third cell vector were then relaxed in r²SCAN+rVV10, with PET-MAD proposing the steps. Every other method is a single point on that structure. In that relaxed stack PET-MAD tried 2 anions to take. After three DFT steps its best starts had 0.02 eV and 0.00 eV (from the unrelaxed site) over the one that was relaxed in r²SCAN+rVV10, as a neutral cell. The defect repeats every 45 Å² (2.2×10¹⁴ cm⁻²), with its nearest image 7.1 Å away. A defect can trade electrons with the electrodes, and a charged one is then a sheet of charge, which can cost more than a dilute one would. The O goes to O₂ at 0 K, with no zero-point energy or correction of the molecule's binding. Where atoms took each other's sites, the defect is given where it ended. The emptied site is carried with the cation planes beside it. The bands' shifts are those of the electrostatic potential at the cations. A barrier is the distance from the Fermi level to the film's band edge, extrapolated to its outermost cations along the straight line of the electrostatic potential at its middle's atoms, whose slope is the field. In a polar (001) fluorite that line is fitted with a tail from each face, which falls to 31% a plane, so its field is the one that the middle would have without the faces' distortions. r²SCAN+rVV10's edges are those of a crystal that repeats the film's middle, on a Γ-centred mesh and without spin–orbit coupling. A layer's offset is null where it lacks a fifth or more of the bulk's anions.", "known_errors": "These energies have no measured values to be checked against. Faces of nearly the same energy can have very different barriers, and the search can miss a lower one. Between HfO₂, Hf₀.₅Zr₀.₅O₂ and ZrO₂ on one electrode, beyond the usual shift between those films, 30% of the barriers differed by over 0.25 eV (14% of their mean), and the worst by 2.5 eV, which can reverse the change on switching. So such a difference may come from the face that was found, and not from the film or electrode.", "numerical_checks": "The relaxation took 7 DFT points, and left a largest force of 0.037 eV/Å. A single point with spin, repeated with a tighter tolerance as it hadn't settled, ended with moments of up to 0.11 µB, on Zr, and an energy 0.189 eV a cell lower.", "the_film's_bulk": {"lattice": "stress-free", "atoms_in_its_cell": 12, "that_cell's_r²SCAN+rVV10_edges_A": [5.245, 5.035, 5.057], "angles_deg": [90.0, 90.0, 90.0], "gaps_eV": {"r²SCAN+rVV10": 4.59, "PBEsol": 4.03, "LDA": 3.97, "RPBE": 4.14, "TASK": 5.33, "HSE06": 5.75}, "the_polar_phase's_r²SCAN+rVV10_polarisation_across_the_film_uC_per_cm2": 31.9, "its_PBEsol_optical_permittivity": 5.31}, "the_electrodes": {"crystal": "fcc Ir", "face": "Ir(111)", "r²SCAN+rVV10_bulk_a_b_c_A": [3.847, 3.847, 3.847], "principal_strains_to_fit_the_film_percent": [1.8, -0.8], "atomic_planes": 5, "atoms_in_its_first_plane": {"Ir": 7}}, "energy_to_make_it_eV": {"r²SCAN+rVV10": 6.43, "PBEsol": 5.88, "LDA": 6.35, "RPBE": 5.4, "the_methods_agree_in_sign": "yes", "PBEsol_on_a_finer_k-mesh": 5.88, "r²SCAN+rVV10_with_spin": 6.24}, "without_the_defect": {"outcome": "It stays polar, with 106% of the bulk's polarisation across its middle.", "r²SCAN+rVV10_barriers_at_the_bottom_and_top_eV": {"for_electrons": [2.14, 2.28], "for_holes": [2.43, 2.29]}, "r²SCAN+rVV10_upward_field_MV_per_cm": 1.0}, "r²SCAN+rVV10_surroundings": {"the_emptied_site": {"height_above_the_bottom_cation_plane_A": 9.75, "its_nearest_atoms_before_A": "Zr 2.14; Zr 2.16; Hf 2.22; Hf 2.22; O 2.53; O 2.53; O 2.53; O 2.63", "and_after_A": "Zr 2.15; Zr 2.19; Hf 2.26; Hf 2.32; O 2.40; O 2.42; O 2.47; O 2.56"}, "electrons_that_the_electrode's_own_atoms_gain_at_the_bottom_and_top_by_Bader": [0.09, 0.15], "cation_planes_from_the_bottom": {"height_A": [0.0, 2.95, 5.9, 8.84, 11.81, 14.73], "cations'_offset_above_their_layer's_anions_A": [0.1, 0.16, 0.15, 0.16, 0.22, 0.29], "that_offset_in_the_bulk_A": [0.17, 0.17, 0.17, 0.17, 0.17, 0.17], "states_at_the_Fermi_level_per_eV_and_cation": [0.057, 0.0044, 0.036, 0.41, 0.15, 0.084], "cations'_mean_Bader_charge_e": [2.6, 2.67, 2.67, 2.5, 2.62, 2.53], "that_offset_without_the_defect_A": [0.13, 0.18, 0.18, 0.18, 0.17, 0.24], "the_defect's_shift_of_the_bands_against_the_Fermi_level_eV": [-0.08, -0.21, -0.37, -0.21, -0.29, -0.11]}}, "r²SCAN+rVV10_structure": {"formula": "O47Hf12Zr12Ir35", "cell_A": [[-3.486, 6.227, 0.0], [-7.27, 0.0, 0.0], [-3.014, -1.5, 29.194]], "only_these_atoms_are_printed": "those within 4.5 Å of the defect", "the_emptied_site_x_y_z_A": [-8.7, 5.49, 9.75], "atoms_x_y_z_A": "Hf -5.17 1.24 6.07; O -6.97 0.00 6.47; O -3.22 1.05 6.86; O -7.62 4.68 7.68; O -8.07 1.76 7.90; O -3.00 4.30 8.11; O -5.34 1.14 8.26; O -5.19 5.41 8.59; Hf -7.09 0.08 8.66; Zr -3.47 0.12 8.82; Zr -4.86 3.29 8.92; Hf -8.62 3.37 8.97; O -3.12 2.14 9.42; O -6.68 3.14 9.80; O -7.57 0.55 10.56; O -4.25 3.94 10.81; O -3.04 0.10 10.94; O -8.82 3.47 11.08; O -5.16 1.31 11.51; Hf -3.22 2.20 11.60; Zr -6.98 2.25 11.75; Zr -8.32 5.42 11.91; Hf -4.83 5.50 11.99; O -6.56 4.25 12.40; O -10.16 5.42 12.78; O -7.58 6.12 13.73"}, "run_times": ["r²SCAN+rVV10 relaxation of the film's bulk crystal in VASP (12 atoms): 830 s on 32 vCPUs (AMD EPYC).", "r²SCAN+rVV10, PBEsol, LDA, RPBE, TASK band edges of the film's bulk crystal in VASP (12 atoms): 117 s on 32 vCPUs (AMD EPYC).", "HSE06 band edges of the film's bulk crystal in VASP (12 atoms): 3,415 s on 32 vCPUs (AMD EPYC).", "r²SCAN+rVV10 Berry phases and PBEsol optical permittivity of the film's bulk crystal in VASP (12 atoms): 938 s on 32 vCPUs (AMD EPYC).", "r²SCAN+rVV10 relaxation of an electrode's bulk crystal in VASP (4 atoms): 359 s on 16 vCPUs (AMD EPYC).", "r²SCAN+rVV10 relaxation and single points of a molecule in VASP (2 atoms): 313 s on 16 vCPUs (AMD EPYC).", "search for an interface's structure with the learned potential PET-MAD, 2 runs (71 atoms): 267 to 488 s each on 32 vCPUs (AMD EPYC, Intel Xeon).", "first relaxation of a capacitor with the learned potential PET-MAD, 5 runs (83 to 107 atoms): 11 to 18 s each on 8 vCPUs (AMD EPYC, Intel Xeon).", "r²SCAN+rVV10 relaxation of a capacitor in VASP, with steps from PET-MAD, 8 runs (83 to 107 atoms): 1,301 to 2,972 s each on 32 vCPUs (AMD EPYC, Intel Xeon).", "search for a defect's site with the learned potential PET-MAD (107 atoms): 123 s on 32 vCPUs (AMD EPYC).", "r²SCAN+rVV10 single point of a capacitor in VASP, with Bader charges by critic2, 2 runs (106 to 107 atoms): 650 to 960 s each on 32 vCPUs (AMD EPYC).", "PBEsol, LDA, RPBE single points of a capacitor in VASP, 2 runs (106 to 107 atoms): 667 to 1,114 s each on 32 vCPUs (AMD EPYC).", "PBEsol single point of a capacitor in VASP, 2 runs (106 to 107 atoms): 745 to 824 s each on 32 vCPUs (AMD EPYC, Intel Xeon).", "r²SCAN+rVV10 single point of a capacitor with spin in VASP, 2 runs (106 to 107 atoms): 1,402 to 2,298 s each on 32 vCPUs (AMD EPYC, Intel Xeon).", "tighter r²SCAN+rVV10 single point of a capacitor with spin in VASP (106 atoms): 4,000 s on 32 vCPUs (AMD EPYC).", "TASK single point of a capacitor in VASP (107 atoms): 919 s on 32 vCPUs (AMD EPYC).", "r²SCAN+rVV10 band edges and Berry phase of a crystal that repeats the film's middle in VASP (12 atoms): 64 s on 32 vCPUs (Intel Xeon)."]}